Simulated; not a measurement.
{"formula": "ScHfNiSi2", "space_group": "C2/m", "property": "Bader charges", "method": {"name": "r²SCAN, with Bader's analysis of the density", "program": "our DFT code", "known_error": "In our tests on over 100 crystals, our DFT code's and VASP's mean charges of an element differed by 0.01 e in the median, and by about 0.3 e at most, in perchlorates, where our DFT code's match a calculation with all the electrons."}, "notes": ["Sites are numbered by element in the order of the structure's list, and are given only where an element's atoms differ by 0.05 e or more.", "A Bader charge is not an oxidation state: in a salt it's usually smaller, and in an alloy it also counts how the atoms share the space.", "Our own script averages the atoms' charges, and gives any maximum of the density on a bond between two like atoms of a non-metal or metalloid to those atoms.", "Electrons between the atoms, as in an electride, count as an atom's unless the density has a maximum there.", "The values leave out spin–orbit coupling."], "values": {"mean_charges_e": {"Sc": 1.55, "Hf": 1.37, "Ni": -0.89, "Si": -1.01}, "charges_of_unlike_sites_e": {"Si1": -0.6, "Si2": -1.43}, "mean_basin_volumes_Å3": {"Sc": 10.4, "Hf": 15.4, "Ni": 15.0, "Si": 18.7}}, "structure": {"cell": {"a": 9.643, "b": 3.922, "c": 9.372, "beta": 117.87}, "sites": [["Sc", "4i", -0.001, 0, 0.325], ["Hf", "4i", 0.1854, 0, 0.0995], ["Ni", "4i", 0.2786, 0, 0.645], ["Si", "4i", 0.3533, 0, 0.4338], ["Si", "4i", 0.4819, 0, 0.1204]], "relaxed_in": "r²SCAN", "starting_structure": "a guess, made by putting other elements into another crystal's structure, and relaxing or resizing it with learned potentials"}, "ground_state": {"method": "r²SCAN", "program": "our DFT code", "energy_above_hull_meV_per_atom": 0, "magnetic_order": "none"}, "run_times": {"this_property": ["Our DFT code, r²SCAN single point with Bader charges (10 atoms, 540 k-points): 16 s on 16 vCPUs (AMD EPYC)."]}}